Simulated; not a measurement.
{"formula": "FrCuZrS3", "space_group": "Cmcm", "property": "effective masses", "method": {"name": "r²SCAN without spin–orbit coupling or phonons, as the bare bands' conductivity masses, averaged over each edge's carriers at 300 K", "program": "The DFT code and BoltzTraP2 26.3.1"}, "notes": ["A carrier's mass is the harmonic mean over directions.", "The distance to the next band is the least at one k-point, among the states within 0.1 eV of the edge.", "The remaining notes are on the crystal's structure and ground state.", "Nearly all the compounds of Fr from which the hull is built are copies of like elements' compounds, so a missing competing phase is likelier than usual.", "r²SCAN puts Cu's and Ag's filled d levels too high, so such a compound's gap is typically 0.6 to 1.1 eV too narrow, and can close."], "caution": "Some of these results are doubtful; see the notes after them.", "values": {"electron_mass_mₑ": 0.91, "electron_masses_by_direction_mₑ": {"along a": 0.33, "along b": 7.8, "along c": 8.3}, "electron_density_of_states_mass_mₑ": 2.2, "effective_density_of_conduction_states_at_300_K_per_cm3": 8.2e+19, "conduction_bottom_at": "Γ", "distance_to_the_next_conduction_band_eV": 0.0, "hole_mass_mₑ": 0.71, "hole_masses_by_direction_mₑ": {"along a": 0.34, "along c": 0.83, "along b": 35}, "hole_density_of_states_mass_mₑ": 1.4, "effective_density_of_valence_states_at_300_K_per_cm3": 4.2e+19, "valence_top_at": "Γ", "distance_to_the_next_valence_band_eV": 0.27}, "structure": {"cell": {"a": 3.804, "b": 15.845, "c": 9.867}, "sites": [["Fr", "4c", 0, 0.2582, 0.25], ["Cu", "4c", 0, 0.533, 0.25], ["Zr", "4a", 0, 0, 0], ["S", "4c", 0, 0.9473, 0.25], ["S", "8f", 0, 0.3927, 0.552]], "relaxed_in": "r²SCAN", "starting_structure": "a guess, made by putting other elements into another crystal's structure, with its cell estimated from like compounds, by learned potentials and a fit to DFT's volumes"}, "ground_state": {"method": "r²SCAN", "program": "dft", "energy_above_hull_meV_per_atom": 0, "magnetic_order": "none"}, "notes_on_the_results": {"notes": ["The gap of these bands, 0.87 eV, is well under HSE06's with spin–orbit coupling, 1.52, so their edges may be other states than the real ones, or have other shapes."], "on_the_method": {"known_error": "These bands' gap is far from HSE06's, which our tests don't cover, and a light band's mass can then be off by a factor of two or more."}}, "run_times": {"this_property": ["r²SCAN single point with band energies, 5 runs (12 atoms, 80 k-points): from 6 s (bands at 64 k-points) to 44 s (bands at 320 k-points) on 16 vCPUs, summing to 2.2 min.", "BoltzTraP2, band interpolation and Boltzmann transport (12 atoms, 4 bands, 449 irreducible k-points): 6 s on 4 vCPUs (AMD EPYC).", "Together these used 36 vCPU-minutes."]}}